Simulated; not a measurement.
{"subject": "Segregation of Sn to the Σ3 (110) twist boundary of Mo (bcc)", "series": ["Guests at the Σ3 (110) twist boundary of Mo (bcc), in which the guest changes", "Sn at the grain boundaries of Mo (bcc), in which the boundary changes", "Sn at the Σ3 (110) twist boundary of bcc metals, in which the host changes"], "method": "Plane-wave PAW r²SCAN, at a cutoff of 450 eV, with no spin–orbit coupling, zero-point energy or entropy. The periodic cell has 156 sites and one guest for every 0.84 nm² of the boundary, 9.5 Å from its images. Its size is fixed, and its second boundary, whose atoms are held, is 15.6 Å away. The learned potential PET-MAD proposed forms at the boundary from 27 starts. r²SCAN relaxed 7 of those forms, mostly the likeliest to be lowest. The perfect crystal, in a cell of 128 sites, was searched likewise. The starts had the guest both on sites and in holes, and an atom that it replaces goes to the perfect crystal. The boundary has more symmetry than the whole cell, so some of the forms that were relaxed may be near copies. Only the lowest of any that match is listed. A guest beside a vacancy wasn't tried, and a large one may lie lower there. Relaxations ran to 0.015 eV/Å, looser than the program's default, on 4 k-points with a Gaussian smearing of 0.25 eV. Each energy is a single point on 23 k-points, at a smearing of 0.15 eV, with a search for lower electronic states, extrapolated to no smearing. In those the program solves a few k-points and interpolates to the rest, which isn't its default, and the search's trials take a coarser mesh. The other cells' meshes are about as dense. The other methods are such single points on r²SCAN's lowest structures, scaled to their own volume of Mo: PBEsol (300 eV, lengths × 0.9932) and RPBE (300 eV, lengths × 1.008). Neighbours are an element's atoms up to 1.25 times as far as its nearest. A segregation energy is a form's energy less that of the guest's lowest form in the perfect crystal, so a negative one means that the boundary binds it. Whether the guest would dissolve or precipitate isn't tested.", "known_errors": "In our tests on 14 cases in metals, twice the area moved the lowest segregation energy by 0.04 eV on average (6% of the mean size, and at most 0.20 eV), and the change in the work of separation by 0.05 eV on average (5% of the mean size, and at most 0.39 eV). Harder searches on other potentials found a form over 0.05 eV lower, in the bulk or at the boundary, in none of 40 random cases, and on the faces in 1 of 40.", "lab_check": "This sort missed its lab check, of segregation energies in metals. Differences between guests' enthalpies in one metal were off by 0.43 eV, or 139% of their measured size. The median of three of our higher-energy boundaries stood for a polycrystal. Ours is the lowest site's energy at 0 K, while a measurement is made hot, and averages over many sites.", "clean_boundary": {"method": "r²SCAN", "crystal": "bcc", "sigma": 3, "disorientation_deg": 60.0, "energy_J_m2": 0.673, "excess_volume_A": 0.07, "work_of_separation_J_m2": 5.39, "roomiest_hole_radius_A": 1.93, "roomiest_hole_radius_in_the_bulk_A": 1.76, "repeat_in_coincidence_cells": 1, "found_by": "A search of 2,604 trials on interatomic potentials, ranked by the learned PET-MAD, varied the grains' slide, the boundary's number of atoms and its repeat, at the crystal's composition. r²SCAN relaxed the lowest candidates, and this is the lowest of those that ended soundly, or the simplest that ties with it."}, "in_the_perfect_crystal": [{"form": "in place of Mo", "r²SCAN": {"site_without_the_guest": {"neighbours": "14 Mo at a mean 2.91 Å", "Voronoi_volume_A3": 15.6}, "guest_to_neighbours_A": {"Mo": [2.8, 2.8, 2.8, 2.8, 2.8, 2.8, 2.8, 2.8, 3.14, 3.14, 3.14, 3.14, 3.14, 3.14]}, "guest_Voronoi_volume_A3": 16.5, "largest_move_of_the_host_A": 0.07, "guest_Bader_charge_e": -0.22}}], "at_the_boundary": [{"form": "in place of Mo, 1.2 Å from the plane", "r²SCAN": {"site_without_the_guest": {"neighbours": "13 Mo at a mean 2.89 Å", "Voronoi_volume_A3": 15.8}, "guest_to_neighbours_A": {"Mo": [2.75, 2.77, 2.78, 2.79, 2.81, 2.82, 2.85, 2.87, 3.09, 3.09, 3.13, 3.15, 3.17]}, "guest_Voronoi_volume_A3": 16.8, "largest_move_of_the_host_A": 0.13, "guest_Bader_charge_e": -0.24, "segregation_energy_eV": -0.14}}, {"form": "in place of Mo, 1.2 Å from the plane", "r²SCAN": {"site_without_the_guest": {"neighbours": "13 Mo at a mean 2.89 Å", "Voronoi_volume_A3": 15.8}, "guest_to_neighbours_A": {"Mo": [2.75, 2.77, 2.78, 2.79, 2.8, 2.81, 2.84, 2.85, 3.09, 3.14, 3.15, 3.15, 3.16]}, "guest_Voronoi_volume_A3": 16.8, "largest_move_of_the_host_A": 0.13, "guest_Bader_charge_e": -0.24, "segregation_energy_eV": -0.1}}, {"form": "in place of Mo, 1.1 Å from the plane (the roomiest site)", "r²SCAN": {"site_without_the_guest": {"neighbours": "14 Mo at a mean 2.93 Å", "Voronoi_volume_A3": 16.1}, "guest_to_neighbours_A": {"Mo": [2.79, 2.8, 2.8, 2.8, 2.82, 2.83, 2.84, 2.84, 3.13, 3.14, 3.17, 3.17, 3.19, 3.24]}, "guest_Voronoi_volume_A3": 16.9, "largest_move_of_the_host_A": 0.08, "guest_Bader_charge_e": -0.23, "segregation_energy_eV": -0.07}}, {"form": "in place of Mo, 3.4 Å from the plane (the tightest site)", "r²SCAN": {"site_without_the_guest": {"neighbours": "14 Mo at a mean 2.90 Å", "Voronoi_volume_A3": 15.5}, "guest_to_neighbours_A": {"Mo": [2.79, 2.79, 2.79, 2.79, 2.8, 2.8, 2.8, 2.8, 3.08, 3.09, 3.13, 3.14, 3.15, 3.15]}, "guest_Voronoi_volume_A3": 16.4, "largest_move_of_the_host_A": 0.1, "guest_Bader_charge_e": -0.2, "segregation_energy_eV": 0.12}}], "lowest_form": {"segregation_energy_eV": {"r²SCAN": -0.14, "PBEsol": -0.12, "RPBE": -0.13}, "agreement": "The methods agree on the sign. In r²SCAN, PBEsol and RPBE the boundary binds the guest. They span 0.02 eV, or 14% of the largest."}, "cohesion": {"method": "The cell is parted at the weakest cut that was found for the clean boundary (others may be as weak) by 13 Å of vacuum, with a dipole correction, and relaxed. The change in the work of separation is the guest's energy on the faces less that in its lowest form at the boundary (Rice and Wang's measure), so a positive one strengthens it and a negative one embrittles it. This is ideal brittle parting, with no plasticity, and it matters only as far as the guest gathers there. r²SCAN relaxed 1 of the potential's forms on the faces.", "lab_check": "This sort passed its lab check, of the sign of a guest's effect on cohesion in metals. Most of those measurements are loose, and the size of the change is unchecked.", "with_the_guest_in_its_lowest_form_on_or_just_under_either_face": {"form": "in place of Mo, 0.5 Å beyond the outermost plane of a face", "r²SCAN": {"site_without_the_guest": {"neighbours": "10 Mo at a mean 2.87 Å"}, "guest_off_that_site_A": 0.51, "guest_to_neighbours_A": {"Mo": [2.85, 2.85, 2.87, 2.87, 3.09, 3.09, 3.19, 3.19, 3.42, 3.42]}, "largest_move_of_the_host_A": 0.1, "guest_Bader_charge_e": -0.29, "change_in_work_function_eV": -0.01, "segregation_energy_eV": -2.37}, "change_in_work_of_separation_eV_per_guest": {"r²SCAN": -2.23, "PBEsol": -2.21, "RPBE": -2.16}, "at_this_coverage": {"r²SCAN": {"J_m2": -0.42, "percent_of_the_clean_work": -7.9}}, "agreement": "The methods agree on the sign. In r²SCAN, PBEsol and RPBE it lowers the work of separation of the boundary. They span 0.07 eV, or 3% of the largest."}, "with_the_guest_left_where_that_cut_finds_it": "the same form"}, "structure": {"about": "The lowest form at the boundary, relaxed in r²SCAN, in Å, from the guest outwards. The boundary is normal to z.", "cell": [[7.718, 5.457, 0.0], [-7.718, 5.457, 0.0], [-1.294, -1.03, 29.101]], "atoms": "Sn 0.00 0.00 0.00; Mo -1.35 0.17 -2.39; Mo 2.62 -0.89 0.02; Mo -1.34 -0.87 2.28; Mo -0.02 -2.79 0.03; Mo 1.30 0.98 2.29; Mo -0.01 2.82 0.04; Mo -2.66 1.02 -0.05; Mo 1.29 1.09 -2.32; Mo 1.26 -1.67 -2.28; Mo 1.26 -1.76 2.21; Mo -2.59 -1.75 -0.04; Mo 2.53 1.87 0.01; Mo -1.31 1.87 2.20; Mo -1.32 -2.58 -2.36; Mo -1.32 2.90 -2.36; Mo 2.54 -3.60 0.02; Mo -1.31 -3.60 2.23; Mo 3.85 0.05 2.23; Mo -0.02 0.06 4.46; Mo -3.89 0.05 2.23; Mo 1.27 3.70 2.23; Mo 3.85 -0.70 -2.36; Mo -3.87 -0.72 -2.37; Mo 1.27 3.79 -2.29; Mo -0.03 -0.74 -4.56; Mo 3.85 2.02 -2.36; Mo -3.88 2.03 -2.34; Mo -0.02 2.00 -4.55; Mo 1.27 -4.40 -2.29; Mo 3.84 -2.68 2.24; Mo -0.01 -2.68 4.45; Mo 1.27 -4.51 2.24; Mo -3.88 -2.68 2.22; Mo 2.56 -0.86 4.45; Mo 5.12 0.99 -0.05; Mo 2.55 0.17 -4.55; Mo -5.17 -0.86 0.01; Mo -2.60 0.97 4.45; Mo -0.02 2.79 4.45; Mo -2.60 1.09 -4.56; Mo 5.13 -1.73 -0.04; Mo -0.01 -5.44 0.03; Mo -2.60 -1.77 4.44; Mo 2.56 1.88 4.45; Mo -2.59 -1.65 -4.57; Mo -0.02 -3.47 -4.55; Mo 2.54 -2.55 -4.54; Mo 2.55 2.90 -4.56; Mo 2.55 -3.57 4.44; Mo -0.02 4.72 -4.55; Mo 6.40 0.16 -2.34; Mo 6.40 -0.84 2.23; Mo 5.12 0.97 4.44; Mo -1.31 -0.85 6.68; Mo 1.27 0.98 6.67; Mo -5.16 -0.85 4.45; Mo -5.17 0.17 -4.55; Mo -1.31 0.16 -6.78; Mo 5.12 1.09 -4.56; Mo 1.27 1.08 -6.77; Mo -0.02 -5.40 4.45; Mo 5.13 -1.77 4.43; Mo 1.27 -1.75 6.67; Mo 5.12 -1.64 -4.56; Mo -1.31 1.88 6.68; Mo 1.26 -1.65 -6.77; Mo -1.31 -2.57 -6.78; Mo -1.31 2.89 -6.78; Mo -1.31 -3.58 6.67; Mo 3.84 0.06 6.67; Mo -3.88 0.06 6.67; Mo 1.27 3.70 6.67; Mo 3.84 -0.74 -6.77; Mo -3.88 -0.74 -6.78; Mo 1.27 3.80 -6.77; Mo 3.84 1.99 -6.78; Mo -3.88 1.99 -6.78; Mo 1.27 -4.48 6.67; Mo 3.84 -2.67 6.68; Mo 1.27 -4.38 -6.77; Mo -3.88 -2.66 6.69; Mo -0.02 0.07 8.88; Mo -0.01 -0.75 -9.00; Mo -0.02 1.98 -9.00; Mo -0.02 -2.66 8.88; Mo 6.41 -0.85 6.68; Mo 2.56 -0.84 8.90; Mo -0.02 2.80 8.89; Mo -2.59 0.98 8.90; Mo 6.41 0.16 -6.78; Mo 2.55 0.16 -9.00; Mo -2.59 -1.75 8.89; Mo -2.59 1.07 -9.00; Mo 2.56 1.89 8.89; Mo -2.59 -1.66 -9.00; Mo -0.02 -3.48 -9.00; Mo 2.55 -2.57 -9.00; Mo 2.55 2.89 -9.01; Mo 2.56 -3.57 8.89; Mo -0.02 4.71 -9.00; Mo 5.13 0.98 8.90; Mo -5.16 -0.84 8.90; Mo -5.17 0.16 -9.01; Mo -0.02 -5.39 8.88; Mo 5.12 -1.75 8.89; Mo 5.13 1.07 -9.00; Mo 5.13 -1.66 -9.00; Mo -1.30 -0.84 11.09; Mo 1.26 1.00 11.08; Mo 1.26 -1.73 11.08; Mo -1.30 0.15 -11.23; Mo -1.30 1.89 11.09; Mo 1.27 1.06 -11.24; Mo 1.27 -1.67 -11.24; Mo -1.30 -2.58 -11.23; Mo -1.30 2.88 -11.23; Mo -1.30 -3.57 11.09; Mo 1.26 3.73 11.08; Mo 3.84 0.06 11.15; Mo -3.88 0.06 11.15; Mo 3.84 -0.75 -11.23; Mo -3.88 -0.75 -11.23; Mo 1.27 3.79 -11.24; Mo 1.26 -4.45 11.08; Mo 3.84 1.97 -11.23; Mo -3.88 1.98 -11.23; Mo 3.84 -2.66 11.15; Mo -3.88 -2.66 11.15; Mo 1.27 -4.40 -11.24; Mo 6.42 -0.84 11.09; Mo 6.42 0.15 -11.23; Mo -0.02 0.03 13.38; Mo -0.01 -0.76 -13.46; Mo -0.01 1.97 -13.46; Mo -0.02 -2.70 13.38; Mo -0.02 2.76 13.38; Mo 2.56 0.15 -13.46; Mo 2.56 0.94 13.45; Mo -2.59 1.05 -13.44; Mo -2.60 -0.91 13.46; Mo -2.59 -1.67 -13.44; Mo 2.56 -1.79 13.45; Mo -2.60 1.82 13.46; Mo -0.01 -3.49 -13.46; Mo 2.56 -2.58 -13.46; Mo 2.56 2.87 -13.46; Mo -2.60 -3.64 13.46; Mo -0.01 4.70 -13.46; Mo -5.16 0.14 -13.45; Mo 5.12 -0.91 13.46; Mo 5.13 1.05 -13.44; Mo -5.16 0.94 13.45; Mo -0.02 -5.42 13.38; Mo 5.13 -1.67 -13.44; Mo -5.16 -1.79 13.45"}, "run_times": ["relaxations with the learned potential PET-MAD, which propose the guest's sites, 3 runs (128 to 156 atoms): 86 to 111 s each on 16 vCPUs (AMD EPYC).", "r²SCAN relaxation, 13 runs (128 to 156 atoms): 177 to 1,552 s each on 8 vCPUs (AMD EPYC, Intel Xeon).", "r²SCAN single point, with a search for lower electronic states, in the DFT code, 2 runs (128 to 156 atoms): 340 to 2,015 s each on 16 vCPUs (AMD EPYC).", "r²SCAN single point, with a search for lower electronic states, in the DFT code, 9 runs (128 to 156 atoms): 39 to 94 s each on one H100.", "PBEsol stresses of the perfect crystal, for its lattice, in the DFT code (1 atoms): 5 s on 16 vCPUs (AMD EPYC).", "PBEsol single point, with a search for lower electronic states, in the DFT code, 3 runs (128 to 156 atoms): 25 to 29 s each on one H200.", "PBEsol single point, with a search for lower electronic states, in the DFT code (128 atoms): 144 s on 16 vCPUs (AMD EPYC).", "RPBE stresses of the perfect crystal, for its lattice, in the DFT code (1 atoms): 4 s on 16 vCPUs (AMD EPYC).", "RPBE single point, with a search for lower electronic states, in the DFT code, 3 runs (128 to 156 atoms): 15 to 30 s each on one H200.", "RPBE single point, with a search for lower electronic states, in the DFT code (128 atoms): 100 s on 16 vCPUs (AMD EPYC).", "PBEsol single point, with a search for lower electronic states, in the DFT code, 2 runs (156 atoms): 31 to 34 s each on one H100.", "RPBE single point, with a search for lower electronic states, in the DFT code, 2 runs (156 atoms): 24 to 39 s each on one H100.", "r²SCAN relaxation (156 atoms): 14 s on one H200.", "r²SCAN relaxation, 2 runs (156 atoms): 18 to 19 s each on one H100.", "r²SCAN single point, with a search for lower electronic states, in the DFT code (156 atoms): 82 s on one H200."]}